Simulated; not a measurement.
{"formula": "Ca3Sb2", "space_group": "P-3m1", "property": "effective masses", "method": {"name": "r²SCAN+rVV10 without spin–orbit coupling or phonons, as the bare bands' conductivity masses, averaged over each edge's carriers at 300 K", "program": "The DFT code and BoltzTraP2 26.3.1", "known_error": "In our tests against HSE06 with spin–orbit coupling, r²SCAN's mean masses were 8% off for the electrons of 12 semiconductors and 13% off for the holes of nine, which were mostly too light."}, "notes": ["A carrier's mass is the harmonic mean over directions.", "The distance to the next band is the least at one k-point, among the states within 0.1 eV of the edge.", "Spin–orbit coupling on its heavy atoms can change the masses markedly.", "The remaining notes are on the crystal's structure and ground state.", "Without spin–orbit coupling, a narrow gap in r²SCAN+rVV10 of a compound of Sb, Te, Hg or Tl can be too wide as well as too narrow."], "caution": "Some of these results are doubtful; see the notes after them.", "structure": {"cell": {"a": 5.123, "c": 7.342}, "sites": [["Ca", "1a", 0, 0, 0], ["Ca", "2d", "1/3", "2/3", 0.337], ["Sb", "2d", "1/3", "2/3", 0.7779]], "relaxed_in": "r²SCAN+rVV10", "starting_structure": "a guess, made by putting other elements into another crystal's structure, and relaxing or resizing it with learned potentials"}, "values": {"electron_mass_mₑ": 0.66, "electron_masses_by_direction_mₑ": {"in the ab plane": 0.75, "along c": 0.53}, "electron_density_of_states_mass_mₑ": 1.1, "effective_density_of_conduction_states_at_300_K_per_cm3": 3e+19, "conduction_bottom_at": "K", "distance_to_the_next_conduction_band_eV": 0.83, "hole_mass_mₑ": 0.42, "hole_masses_by_direction_mₑ": {"in the ab plane": 1.1, "along c": 0.19}, "hole_density_of_states_mass_mₑ": 0.58, "effective_density_of_valence_states_at_300_K_per_cm3": 1.1e+19, "valence_top_at": "Γ", "distance_to_the_next_valence_band_eV": 0.89}, "ground_state": {"method": "r²SCAN+rVV10", "program": "dft", "energy_above_hull_meV_per_atom": 31, "magnetic_order": "none"}, "notes_on_the_results": {"notes": ["HSE06 puts the conduction bottom at M, so the electrons' masses may differ from these.", "The remaining notes are on the crystal's structure and ground state.", "Another structure of this formula, one built by analogy with a form of Ca₂CdSb₂, in space group Pnma, lies 28 meV per atom below the crystal."]}, "run_times": {"this_property": ["r²SCAN+rVV10 single point with band energies, 2 runs (5 atoms, 75 k-points): 8 s (bands at 50 k-points) and 11 s (bands at 78 k-points) on 4 vCPUs (AMD EPYC).", "r²SCAN+rVV10 single point with band energies, 4 runs (5 atoms, 75 k-points): from 6 s (bands at 204 k-points) to 8 s (bands at 320 k-points) on 16 vCPUs, summing to 29 s.", "BoltzTraP2, band interpolation and Boltzmann transport (5 atoms, 2 bands, 505 irreducible k-points): 52 s on 4 vCPUs (AMD EPYC).", "Together these used 12 vCPU-minutes."]}}